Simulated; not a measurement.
{"material": "P-6m2 WN(10-10) on P4₂/mnm GeO₂(100)", "family": "metals on semiconductors and insulators", "design": {"substrate": "GeO2", "film": "WN", "fit": 1}, "method": "One abrupt interface between two stoichiometric slabs in vacuum, at 0 K, with the film strained to the substrate. Indices are on the axes of each space group's standard setting. Each crystal was relaxed beforehand in r²SCAN+rVV10 in VASP. The learned potential PET-MAD ranked its faces and endings, and with D3 chose the arrangement, and but for magnetic metals and some other magnets set the film's thinning and inner displacements and each slab's far face, which DFT holds as they are. r²SCAN+rVV10 in our DFT code (PAW, 480 eV, dipole correction) relaxed up to 6 Å on each side of the interface, and the same atoms of each slab alone, for up to three pairs of endings. The values are those of the pair with the highest work of separation less the cost of its two cuts, which is the potential's less what the bare slabs gain in DFT. Band edges are those of the unstrained bulk crystals in HSE06, plus any spin–orbit shift from r²SCAN in VASP, lined up by the atoms' potentials in each slab's middle, and followed to the interface along any field there.", "check_against_measurements": {"summary": "The barriers were compared with published measurements on 249 pairs, whatever face was measured and with a pair's two barriers related by its measured gap, and were 0.45 eV off for electrons and 0.53 for holes (root mean square), with the largest misses on wide gaps. Their differences between two substrates under one metal beat predicting none, though for electrons only narrowly without the gaps of over 5 eV, but those between two metals on one substrate didn't: they were 0.44 eV off against 0.38, though 70% of those measured at 0.2 eV or more had the right sign. The works were compared with those of 62 pairs, mostly from liquid drops on ceramics or glass and then raised by 28% (the median by which the solid metals' calculated surface energies exceed their liquids' measured surface tensions), and were 0.76 J/m² too high on average, most of all on nitrides, SiC and diamond, and their differences were worse than predicting none (1.04 against 0.54 J/m²). The dipole is unchecked. Where two metals' barriers were calculated to differ by 0.65 eV or more, the measured difference was typically a third of that, so a ranking of metals is the calculation's, and may not hold in real contacts. The 25 electron barriers that were calculated at 0.6 eV or less, with 1.5 eV or more for holes, were 0.5 eV too low on average. About a fifth of the library was added after this comparison: most of its magnets, ordered alloys and semimetals, every crystal of over 24 atoms, and those with Pr, Nd or a noble gas. Eleven electron barriers with those metals, seven of them Cr's, were then 0.77 eV off, or 0.43 without Cr on BN, which was 2.2 eV too low. Three more were stopped unfinished.", "properties": {"electron barrier": {"bar": "missed, with an error in a change of substrate of 0.63 eV, against a bar of 0.40 and 1.31 for predicting no change", "least_change_taken_as_resolved": "0.65 eV"}, "hole barrier": {"bar": "missed, with an error in a change of substrate of 0.80 eV, against a bar of 0.40 and 1.71 for predicting no change", "least_change_taken_as_resolved": "0.8 eV"}}, "failed": {"a barrier's change between two metals on one substrate": "an error of 0.44 eV, against a bar of 0.40 and 0.38 for predicting no change", "work of separation": "an error in a change of 1.04 J/m², against a bar of 0.45 and 0.54 for predicting no change"}}, "known_limit": "Against measurements of liquid metals on crystals with a gap, this method's works of separation did worse than predicting no change. They are those of ideal, clean faces, and can be many times the measured ones, above all on diamond, SiC and nitrides.", "warnings": ["Nothing tests how far the two crystals would react in time, or whether this interface could be grown. Other faces, endings or oxygen contents can give very different values."], "caution": "Some of these results are doubtful; see the notes after them.", "substrate": {"formula": "GeO2", "space_group": "P4_2/mnm", "lattice_lengths_A": [4.4, 4.4, 2.875], "face": "(100)", "cells_in_the_ending": 1, "outer_planes_before_relaxing": "O, Ge at 0.9 Å, O at 1.7 Å, O at 2.2 Å", "on_the_relaxed_bare_face": "each element's outermost atom lies at a depth of 0.0 Å for O and 1.0 Å for Ge", "hse06_gap_eV": 3.75, "r2scan_rvv10_gap_without_spin_orbit_coupling_eV": 2.51, "spin_orbit_coupling_included": true, "bare_ionisation_energy_eV": 9.57, "bare_electron_affinity_eV": 5.82}, "film": {"formula": "WN", "space_group": "P-6m2", "lattice_lengths_A": [2.845, 2.845, 2.888], "face": "(10-10)", "cells_in_the_ending": 1, "outer_planes_before_relaxing": "N, W at 0.8 Å, N at 2.5 Å", "on_the_relaxed_bare_face": "each element's outermost atom lies at a depth of 0.0 Å for N and 0.7 Å for W", "note": "The lattice lengths are the unstrained crystal's, and the bare levels the strained film's.", "bare_work_function_eV": 5.13}, "fit": "3 cells of WN(10-10) on 2 of GeO₂(100), with [1-210] along [001], in 25.3 Å² and 78 atoms; the film is strained by +1.6% and +1.1% in the plane and −0.8% along its normal", "values": {"electron_barrier_eV": 0.03, "hole_barrier_eV": 3.72, "work_of_separation_J_per_m2": 1.36, "shortest_distance_across_A": 1.99, "interface_dipole_eV": -0.72}, "standard_errors": {"electron_barrier_eV": 0.2, "hole_barrier_eV": 0.2, "interface_dipole_eV": 0.2}, "definitions": {"electron_barrier_eV": "The substrate's conduction edge less the Fermi level.", "hole_barrier_eV": "The Fermi level less the substrate's valence edge.", "work_of_separation_J_per_m2": "The energy to part the interface into two relaxed slabs, with the film still strained.", "shortest_distance_across_A": "The shortest distance between an atom of the substrate and one of the film.", "interface_dipole_eV": "How far joining raises the film's levels against the substrate's, from where a common vacuum level puts them.", "standard_errors": "Rough allowances for tied endings, a field in a slab, charge in r²SCAN's bands or a semimetal's gap on the k-mesh. They aren't statistical, and leave out the method's own error."}, "search": ["the learned potential PET-MAD, with D3's dispersion, relaxed 32 placings, and has a work of separation of 1.10 J/m² for this one", "GeO₂ ends, before relaxing and in one cell of its face, in O, Ge at 0.9 Å, O at 1.7 Å, O at 2.2 Å", "WN ends, before relaxing and in one cell of its face, in N, W at 0.8 Å, N at 2.5 Å"], "other_endings": [], "bonding": "shortest distance across 1.99 Å (W–O, the film's atom first); contacts within 1.17 times their covalent radii and 0.7 Å of both atoms' shortest: W–O 7.9 per nm² at 1.99–2.05 Å, N–Ge 7.9 per nm² at 2.00–2.19 Å", "structure": {"cell_A": [[2.875, 0.0, 0.0], [0.0, 8.799, 0.0], [0.0, 0.0, 43.2]], "symbols": "O Ge O O Ge O O Ge O O Ge O O Ge O O Ge O O Ge O O Ge O O Ge O O Ge O O Ge O O Ge O O Ge O O Ge O O Ge O O Ge O W N W N W N W N W N W N W N W N W N W N W N W N W N W N W N", "substrate_atoms": 48, "positions_from_the_learned_potential_A": [[2.87, 1.6, 7.15], [1.44, 2.12, 8.12], [0.0, 3.2, 8.89], [1.44, 0.92, 9.51], [0.0, 0.0, 10.32], [1.44, 3.54, 11.17], [2.88, 1.34, 11.67], [1.44, 2.2, 12.52], [0.0, 3.06, 13.38], [1.44, 0.86, 13.87], [0.0, 0.0, 14.72], [1.44, 3.54, 15.58], [0.0, 1.34, 16.07], [1.44, 2.2, 16.92], [0.0, 3.06, 17.78], [1.44, 0.86, 18.27], [0.0, 0.0, 19.12], [1.44, 3.56, 19.95], [0.0, 1.36, 20.44], [1.44, 2.24, 21.24], [2.88, 3.13, 22.07], [1.44, 0.95, 22.6], [0.0, 0.14, 23.48], [1.44, 2.99, 24.21], [2.87, 6.0, 7.15], [1.44, 6.52, 8.12], [0.0, 7.6, 8.89], [1.44, 5.32, 9.51], [0.0, 4.4, 10.32], [1.44, 7.94, 11.17], [2.88, 5.74, 11.67], [1.44, 6.6, 12.52], [0.0, 7.46, 13.38], [1.44, 5.26, 13.87], [0.0, 4.4, 14.72], [1.44, 7.94, 15.58], [0.0, 5.74, 16.07], [1.44, 6.6, 16.92], [0.0, 7.46, 17.78], [1.44, 5.26, 18.27], [0.0, 4.4, 19.12], [1.44, 7.93, 20.02], [0.0, 5.68, 20.62], [1.44, 6.6, 21.4], [2.87, 7.46, 22.27], [1.44, 5.24, 23.05], [0.0, 4.16, 23.62], [1.44, 8.16, 24.34], [1.43, 5.58, 36.05], [2.87, 4.12, 35.36], [2.87, 5.58, 33.72], [1.43, 4.12, 32.88], [1.43, 5.58, 31.26], [2.87, 4.12, 30.45], [2.87, 5.58, 28.88], [1.43, 3.94, 27.96], [1.44, 5.61, 26.53], [0.0, 4.33, 25.65], [1.43, 2.65, 36.05], [2.87, 1.18, 35.36], [2.87, 2.65, 33.72], [1.43, 1.19, 32.88], [1.43, 2.65, 31.26], [2.87, 1.19, 30.45], [2.87, 2.61, 28.75], [1.43, 1.15, 27.97], [1.44, 2.64, 26.14], [0.0, 1.12, 25.52], [1.43, 8.52, 36.05], [2.87, 7.05, 35.36], [2.87, 8.52, 33.72], [1.43, 7.05, 32.88], [1.43, 8.52, 31.26], [2.87, 7.05, 30.45], [2.87, 8.54, 28.84], [1.43, 7.12, 28.13], [1.43, 8.47, 26.35], [2.87, 6.95, 25.89]], "relaxed_positions_A": [[2.87, 1.6, 7.15], [1.44, 2.12, 8.12], [0.0, 3.2, 8.89], [1.44, 0.92, 9.51], [0.0, 0.0, 10.32], [1.44, 3.54, 11.17], [2.88, 1.34, 11.67], [1.44, 2.2, 12.52], [0.0, 3.06, 13.38], [1.44, 0.86, 13.87], [0.0, 0.0, 14.72], [1.44, 3.54, 15.58], [0.0, 1.34, 16.07], [1.44, 2.2, 16.92], [0.0, 3.06, 17.78], [1.44, 0.86, 18.27], [0.0, 0.0, 19.12], [1.44, 3.54, 19.92], [0.0, 1.35, 20.43], [1.44, 2.24, 21.25], [2.88, 3.15, 22.03], [1.44, 0.95, 22.61], [0.0, 0.12, 23.49], [1.44, 3.02, 24.12], [2.87, 6.0, 7.15], [1.44, 6.52, 8.12], [0.0, 7.6, 8.89], [1.44, 5.32, 9.51], [0.0, 4.4, 10.32], [1.44, 7.94, 11.17], [2.88, 5.74, 11.67], [1.44, 6.6, 12.52], [0.0, 7.46, 13.38], [1.44, 5.26, 13.87], [0.0, 4.4, 14.72], [1.44, 7.94, 15.58], [0.0, 5.74, 16.07], [1.44, 6.6, 16.92], [0.0, 7.46, 17.78], [1.44, 5.26, 18.27], [0.0, 4.4, 19.12], [1.44, 7.92, 19.99], [0.01, 5.69, 20.58], [1.44, 6.59, 21.41], [2.88, 7.48, 22.21], [1.44, 5.27, 22.98], [0.0, 4.19, 23.6], [1.44, 8.09, 24.29], [1.44, 5.81, 36.04], [2.88, 4.34, 35.36], [2.87, 5.81, 33.71], [1.44, 4.34, 32.88], [1.44, 5.81, 31.26], [2.88, 4.34, 30.45], [2.87, 5.78, 28.91], [1.44, 3.82, 27.72], [1.44, 5.61, 26.59], [0.0, 4.38, 25.59], [1.44, 2.87, 36.04], [2.88, 1.41, 35.36], [2.87, 2.88, 33.71], [1.44, 1.41, 32.88], [1.44, 2.88, 31.26], [2.88, 1.41, 30.45], [2.88, 2.66, 28.61], [1.44, 1.17, 27.87], [1.44, 2.6, 26.06], [-0.0, 1.09, 25.46], [1.44, 8.74, 36.04], [2.88, 7.28, 35.36], [2.87, 8.74, 33.71], [1.44, 7.28, 32.88], [1.44, 8.74, 31.26], [2.88, 7.28, 30.45], [2.88, 8.65, 28.81], [1.44, 7.23, 28.13], [1.44, 8.44, 26.32], [2.88, 6.95, 25.94]], "largest_force_eV_per_A": 0.068}, "notes_on_the_results": {"warnings": ["The Fermi level has reached r²SCAN's own conduction band, whose carriers hold it back, so the barriers are less sure. The edges are read just behind the relaxed atoms."]}, "run_times": ["structure search with the learned potential PET-MAD and D3 (78 atoms): 162 s on 16 vCPUs (AMD EPYC).", "r²SCAN+rVV10 potentials and edges of a bulk crystal in our DFT code (6 atoms): 4 s on 16 vCPUs (AMD EPYC).", "HSE06 band edges of a bulk crystal in our DFT code (6 atoms): 5 s on 16 vCPUs (AMD EPYC).", "r²SCAN+rVV10 relaxation of a slab in our DFT code, 3 runs (30 to 78 atoms): 30 to 345 s each on 16 vCPUs (AMD EPYC, Intel Xeon).", "r²SCAN+rVV10 single point of a slab in our DFT code, 3 runs (30 to 78 atoms): 15 to 115 s each on 16 vCPUs (AMD EPYC)."]}